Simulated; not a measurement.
{"material": "P4mm BaTiO₃(100) on F-43m CdS(110)", "family": "junctions of semiconductors and insulators", "design": {"substrate": "CdS F-43m", "film": "BaTiO3", "fit": 1}, "method": "One abrupt interface between two stoichiometric slabs in vacuum, at 0 K, with the film strained to the substrate. Indices are on the axes of each space group's standard setting. Each crystal was relaxed beforehand in r²SCAN+rVV10 in VASP. The learned potential PET-MAD ranked its faces and endings, and with D3 chose the arrangement, and but for magnetic metals and some other magnets set the film's thinning and inner displacements and each slab's far face, which DFT holds as they are. r²SCAN+rVV10 in our DFT code (PAW, 480 eV, dipole correction) relaxed up to 6 Å on each side of the interface, and the same atoms of each slab alone, for up to three pairs of endings. The values are those of the pair with the highest work of separation less the cost of its two cuts, which is the potential's less what the bare slabs gain in DFT. Band edges are those of the unstrained bulk crystals in HSE06, plus any spin–orbit shift from r²SCAN in VASP, lined up by the atoms' potentials in each slab's middle, and followed to the interface along any field there.", "check_against_measurements": {"summary": "The valence offsets were compared with published measurements on 103 pairs, whatever face was measured, and the conduction offsets on 40, many of them derived from measured gaps. They were 0.91 and 0.93 eV off (root mean square). Half of the valence offsets were within 0.38 eV, but 19 missed by over 1 eV, and the worst by 3.9 eV. Sorted afterwards, those with a face that is said to be made neutral by a partly filled plane, or with a warning of a field, did no better than predicting no change, and those with a gap of over 6 eV were about 1.2 eV off. The work and the dipole are unchecked. About a fifth of the library was added after this comparison: most of its magnets, ordered alloys and semimetals, every crystal of over 24 atoms, and those with Pr, Nd or a noble gas.", "properties": {"valence offset": {"bar": "missed, with a mean error in a change of 0.92 eV, against a bar of 0.35 and 1.76 for predicting no change", "least_change_taken_as_resolved": "0.95 eV"}, "conduction offset": {"bar": "missed, with a mean error in a change of 0.70 eV, against a bar of 0.35 and 1.42 for predicting no change", "least_change_taken_as_resolved": "0.95 eV"}}}, "known_limit": "Our DFT code often warns that a k-mesh, which is shifted off Γ, lacks the crystal's symmetry. For 107 bulk crystals with that warning, the HSE06 gaps were within 0.1 eV of VASP's. Its effect on the slabs is untested.", "warnings": ["Nothing tests how far the two crystals would react in time, or whether this interface could be grown. Other faces, endings or oxygen contents can give very different values."], "substrate": {"formula": "CdS", "space_group": "F-43m", "lattice_lengths_A": [5.862, 5.862, 5.862], "face": "(110)", "cells_in_the_ending": 1, "outer_planes_before_relaxing": "CdS, CdS at 2.1 Å", "on_the_relaxed_bare_face": "each element's outermost atom lies at a depth of 0.0 Å for S and 0.7 Å for Cd", "hse06_gap_eV": 2.11, "r2scan_rvv10_gap_without_spin_orbit_coupling_eV": 1.5, "spin_orbit_coupling_included": true, "bare_ionisation_energy_eV": 6.7, "bare_electron_affinity_eV": 4.59}, "film": {"formula": "BaTiO3", "space_group": "P4mm", "lattice_lengths_A": [3.976, 3.976, 4.038], "face": "(100)", "cells_in_the_ending": 1, "outer_planes_before_relaxing": "TiO₂, BaO at 2.0 Å", "on_the_relaxed_bare_face": "each element's outermost atom lies at a depth of 0.0 Å for O, 0.1 Å for Ti and 1.9 Å for Ba", "note": "The lattice lengths are the unstrained crystal's, and the bare levels the strained film's.", "hse06_gap_eV": 3.28, "r2scan_rvv10_gap_without_spin_orbit_coupling_eV": 2.21, "spin_orbit_coupling_included": true, "bare_ionisation_energy_eV": 7.47, "bare_electron_affinity_eV": 4.18}, "fit": "3 cells of BaTiO₃(100) on 2 of CdS(110), with [001] along [1-10], in 48.6 Å² and 119 atoms; the film is strained by +2.6% and −1.7% in the plane and +0.1% along its normal", "values": {"valence_offset_eV": -1.43, "conduction_offset_eV": -0.26, "work_of_separation_J_per_m2": 0.75, "shortest_distance_across_A": 2.39, "interface_dipole_eV": -0.66, "alignment": "staggered (type II), with the lower conduction edge in BaTiO₃ and the higher valence edge in CdS"}, "standard_errors": {}, "definitions": {"valence_offset_eV": "The film's valence edge less the substrate's.", "conduction_offset_eV": "The film's conduction edge less the substrate's.", "work_of_separation_J_per_m2": "The energy to part the interface into two relaxed slabs, with the film still strained.", "shortest_distance_across_A": "The shortest distance between an atom of the substrate and one of the film.", "interface_dipole_eV": "How far joining raises the film's levels against the substrate's, from where a common vacuum level puts them."}, "search": ["the learned potential PET-MAD, with D3's dispersion, relaxed 32 placings of 2 pairs of endings, and has a work of separation of 0.78 J/m² for this one", "CdS ends, before relaxing and in one cell of its face, in CdS, CdS at 2.1 Å", "BaTiO₃ ends, before relaxing and in one cell of its face, in TiO₂, BaO at 2.0 Å"], "other_endings": ["in the same DFT with BaTiO₃ ending in BaO, TiO₂ at 2.0 Å, which ranks 0.16 J/m² behind: valence offset +0.30 eV, conduction offset +1.47 eV, dipole −2.50 eV and work of separation 0.59 J/m², with a bare ionisation energy of 3.89 eV for BaTiO₃ and O–Cd nearest across (its joined cell's furthest atom, of Cd, moved 0.81 Å; less sure, for a field in a slab)"], "bonding": "shortest distance across 2.39 Å (O–Cd, the film's atom first); contacts within 1.17 times their covalent radii and 0.7 Å of both atoms' shortest: O–Cd 2.1 per nm² at 2.39 Å, Ti–S 4.1 per nm² at 2.45–2.56 Å", "structure": {"cell_A": [[4.145, 0.0, 0.0], [0.0, 11.724, 0.0], [0.0, 0.0, 56.0]], "symbols": "Cd S Cd S Cd S Cd S Cd S Cd S Cd S Cd S Cd S Cd S Cd S Cd S Cd S Cd S Cd S Cd S Cd S Cd S Cd S Cd S Cd S Cd S Ba O Ti O O Ba O Ti O O Ba O Ti O O Ba O Ti O O Ba O Ti O O Ba O Ti O O Ba O Ti O O Ba O Ti O O Ba O Ti O O Ba O Ti O O Ba O Ti O O Ba O Ti O O Ba O Ti O O Ba O Ti O O Ba O Ti O O", "substrate_atoms": 44, "positions_from_the_learned_potential_A": [[0.01, 0.44, 8.27], [2.08, 1.59, 7.62], [2.08, 2.96, 9.72], [0.01, 4.42, 9.88], [0.0, 0.05, 11.95], [2.08, 1.51, 11.86], [2.07, 2.93, 13.96], [0.0, 4.4, 13.96], [0.0, 0.0, 16.03], [2.07, 1.47, 16.03], [2.07, 2.93, 18.11], [0.0, 4.4, 18.11], [0.0, 0.0, 20.18], [2.07, 1.47, 20.18], [2.07, 2.93, 22.25], [0.0, 4.4, 22.25], [4.14, 11.56, 24.43], [2.07, 1.27, 24.16], [2.07, 2.93, 26.0], [4.14, 4.3, 26.2], [4.13, 0.36, 28.49], [2.04, 1.76, 28.2], [0.01, 6.3, 8.27], [2.08, 7.45, 7.62], [2.08, 8.83, 9.72], [0.01, 10.28, 9.88], [0.0, 5.91, 11.95], [2.08, 7.37, 11.86], [2.07, 8.79, 13.96], [0.0, 10.26, 13.96], [0.0, 5.86, 16.03], [2.07, 7.33, 16.03], [2.07, 8.79, 18.11], [0.0, 10.26, 18.11], [0.0, 5.86, 20.18], [2.07, 7.33, 20.18], [2.07, 8.79, 22.25], [0.0, 10.26, 22.25], [4.14, 5.96, 24.3], [2.07, 7.42, 24.36], [2.07, 8.79, 26.54], [4.14, 10.28, 26.63], [0.04, 5.39, 28.48], [2.08, 6.81, 28.08], [0.1, 0.82, 48.34], [2.05, 2.78, 48.38], [2.22, 2.78, 46.49], [4.09, 2.78, 46.49], [2.06, 0.83, 46.46], [0.09, 0.82, 44.44], [2.07, 2.79, 44.45], [2.24, 2.74, 42.48], [4.06, 2.8, 42.48], [2.05, 0.85, 42.48], [0.09, 0.81, 40.49], [2.07, 2.79, 40.49], [2.24, 2.74, 38.5], [4.06, 2.8, 38.5], [2.05, 0.85, 38.5], [0.09, 0.81, 36.51], [2.07, 2.79, 36.51], [2.23, 2.79, 34.51], [4.05, 2.79, 34.52], [2.05, 0.82, 34.51], [0.06, 0.88, 32.53], [2.05, 2.82, 32.53], [2.23, 2.82, 30.52], [4.0, 2.75, 30.54], [2.0, 0.73, 30.75], [0.1, 4.73, 48.34], [2.05, 6.69, 48.38], [2.22, 6.68, 46.49], [4.09, 6.69, 46.49], [2.06, 4.74, 46.46], [0.09, 4.73, 44.44], [2.07, 6.7, 44.45], [2.24, 6.64, 42.48], [4.06, 6.71, 42.48], [2.05, 4.76, 42.48], [0.09, 4.72, 40.49], [2.07, 6.7, 40.49], [2.24, 6.64, 38.5], [4.06, 6.71, 38.5], [2.05, 4.76, 38.5], [0.09, 4.72, 36.51], [2.07, 6.7, 36.51], [2.23, 6.67, 34.52], [4.05, 6.69, 34.51], [2.04, 4.74, 34.53], [0.08, 4.75, 32.44], [2.05, 6.66, 32.52], [2.24, 6.85, 30.53], [4.04, 6.67, 30.56], [1.98, 4.66, 30.33], [0.1, 8.64, 48.34], [2.05, 10.6, 48.38], [2.22, 10.59, 46.49], [4.09, 10.6, 46.49], [2.06, 8.65, 46.46], [0.09, 8.63, 44.44], [2.07, 10.6, 44.45], [2.24, 10.55, 42.48], [4.06, 10.62, 42.48], [2.05, 8.66, 42.48], [0.09, 8.63, 40.49], [2.07, 10.61, 40.49], [2.24, 10.55, 38.5], [4.06, 10.62, 38.5], [2.05, 8.66, 38.5], [0.09, 8.63, 36.51], [2.07, 10.61, 36.51], [2.24, 10.59, 34.59], [4.06, 10.59, 34.54], [2.04, 8.65, 34.53], [0.09, 8.62, 32.52], [2.1, 10.54, 32.57], [2.22, 10.65, 30.74], [4.04, 10.68, 30.39], [2.04, 8.67, 30.61]], "relaxed_positions_A": [[0.01, 0.44, 8.27], [2.08, 1.59, 7.62], [2.08, 2.96, 9.72], [0.01, 4.42, 9.88], [0.0, 0.05, 11.95], [2.08, 1.51, 11.86], [2.07, 2.93, 13.96], [0.0, 4.4, 13.96], [0.0, 0.0, 16.03], [2.07, 1.47, 16.03], [2.07, 2.93, 18.11], [0.0, 4.4, 18.11], [0.0, 0.0, 20.18], [2.07, 1.47, 20.18], [2.07, 2.93, 22.25], [0.0, 4.4, 22.25], [4.14, 11.56, 24.43], [2.07, 1.27, 24.17], [2.07, 2.95, 25.99], [4.14, 4.31, 26.18], [4.13, 0.4, 28.52], [2.05, 1.8, 28.22], [0.01, 6.3, 8.27], [2.08, 7.45, 7.62], [2.08, 8.83, 9.72], [0.01, 10.28, 9.88], [0.0, 5.91, 11.95], [2.08, 7.37, 11.86], [2.07, 8.79, 13.96], [0.0, 10.26, 13.96], [0.0, 5.86, 16.03], [2.07, 7.33, 16.03], [2.07, 8.79, 18.11], [0.0, 10.26, 18.11], [0.0, 5.86, 20.18], [2.07, 7.33, 20.18], [2.07, 8.79, 22.25], [0.0, 10.26, 22.25], [4.14, 5.98, 24.28], [2.07, 7.43, 24.37], [2.06, 8.8, 26.54], [4.14, 10.29, 26.66], [0.03, 5.39, 28.47], [2.07, 6.83, 28.12], [0.1, 0.82, 48.36], [2.05, 2.78, 48.41], [2.22, 2.77, 46.51], [4.09, 2.78, 46.52], [2.06, 0.83, 46.49], [0.09, 0.81, 44.47], [2.07, 2.78, 44.47], [2.24, 2.73, 42.5], [4.06, 2.79, 42.5], [2.05, 0.84, 42.5], [0.09, 0.81, 40.51], [2.07, 2.79, 40.51], [2.24, 2.73, 38.52], [4.06, 2.79, 38.52], [2.05, 0.84, 38.52], [0.09, 0.81, 36.53], [2.07, 2.79, 36.53], [2.23, 2.79, 34.53], [4.05, 2.78, 34.54], [2.05, 0.81, 34.54], [0.06, 0.88, 32.55], [2.06, 2.81, 32.55], [2.24, 2.82, 30.55], [4.01, 2.76, 30.57], [2.0, 0.73, 30.76], [0.1, 4.73, 48.36], [2.05, 6.69, 48.41], [2.22, 6.68, 46.51], [4.09, 6.68, 46.52], [2.06, 4.73, 46.49], [0.09, 4.72, 44.47], [2.07, 6.69, 44.47], [2.24, 6.64, 42.5], [4.06, 6.7, 42.5], [2.05, 4.75, 42.5], [0.09, 4.72, 40.51], [2.07, 6.69, 40.51], [2.24, 6.64, 38.52], [4.06, 6.7, 38.52], [2.05, 4.75, 38.52], [0.09, 4.72, 36.53], [2.07, 6.69, 36.53], [2.23, 6.67, 34.53], [4.05, 6.68, 34.53], [2.04, 4.73, 34.55], [0.08, 4.74, 32.47], [2.05, 6.66, 32.55], [2.24, 6.83, 30.56], [4.04, 6.66, 30.6], [1.99, 4.67, 30.38], [0.1, 8.64, 48.36], [2.05, 10.6, 48.41], [2.22, 10.59, 46.51], [4.09, 10.59, 46.52], [2.06, 8.64, 46.49], [0.09, 8.63, 44.47], [2.07, 10.6, 44.47], [2.24, 10.55, 42.5], [4.06, 10.61, 42.5], [2.05, 8.66, 42.5], [0.09, 8.62, 40.51], [2.07, 10.6, 40.51], [2.24, 10.55, 38.52], [4.06, 10.61, 38.52], [2.05, 8.66, 38.52], [0.09, 8.62, 36.53], [2.07, 10.6, 36.53], [2.25, 10.59, 34.6], [4.07, 10.59, 34.56], [2.05, 8.64, 34.55], [0.09, 8.62, 32.53], [2.11, 10.54, 32.59], [2.22, 10.64, 30.77], [4.04, 10.68, 30.43], [2.05, 8.66, 30.65]], "largest_force_eV_per_A": 0.058}, "notes_on_the_results": {"warnings": ["In the slab of BaTiO₃, the elements' potentials have shifted from the bulk's by amounts that differ by 0.32 eV, and their mean places its edges."]}, "run_times": ["structure search with the learned potential PET-MAD and D3 (119 atoms): 225 s on 16 vCPUs (AMD EPYC).", "r²SCAN+rVV10 potentials and edges of a bulk crystal in our DFT code, 2 runs (2 to 5 atoms): 7 to 13 s each on 16 vCPUs (Intel Xeon).", "HSE06 band edges of a bulk crystal in our DFT code, 2 runs (2 to 5 atoms): 7 to 14 s each on 16 vCPUs (Intel Xeon).", "r²SCAN+rVV10 relaxation of a slab in our DFT code, 5 runs (44 to 119 atoms): 25 to 698 s each on 16 vCPUs (AMD EPYC, Intel Xeon).", "r²SCAN+rVV10 single point of a slab in our DFT code, 5 runs (44 to 119 atoms): 19 to 200 s each on 16 vCPUs (AMD EPYC, Intel Xeon)."]}